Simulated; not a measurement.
{"formula": "Ba3Ge2P4", "space_group": "C2/c", "property": "orbital make-up of the electronic states", "method": {"name": "r²SCAN+rVV10, with Löwdin's projections of the states", "program": "our DFT code", "known_error": "In our tests on 61 crystals, our DFT code and VASP agreed within 0.05 eV on a centre and 1 point on a share nine times in ten, but another choice of orbitals often changes a share by 10 to 60% of itself, and typically moves a centre by 0.1 eV, or by 0.3 for an early metal's d and 0.7 for a metal's p."}, "notes": ["Our DFT code projects the states on free atoms' orbitals, made orthogonal by Löwdin's method, and our own script averages over energy, so counts and shares are approximate.", "A shell's centre is the mean energy of the middle 80% of its filled states, over all its element's atoms, and its marks are the means around their 10% and 90% points. Its count includes its share of the bonds, so a formally empty shell has one too.", "Energies are from the valence-band top, and states are counted down to −17 eV. A shell may have gaps between its marks, so its centre is a mean and needn't be a level. Weight in a distant band can pull a mark far out, and the centre too.", "The shares of the highest filled and the lowest empty state are means over any states that are degenerate with them. Those within 0.3 eV can differ, since a flatter band nearby can outweigh that state.", "The rest of the states lies in shells that aren't named, such as most elements' outer s, or in no orbital, as between the atoms. Most metals' empty p shells aren't projected on, so their neighbours' counts and shares take in part of that weight.", "The empty d shell of Ba is projected on for the shares, and not for the counts.", "The d shell of Ba is wide enough to take in part of the neighbours' states, so its weight in the filled states can be too high.", "These states are calculated without spin–orbit coupling, which would split Ba 5p."], "caution": "The crystal's structure or ground state is in some doubt; see the notes after the results.", "values": {"filled_shells": {"Ba 5p": {"electrons_per_atom": 6.0, "centre_eV": -12.98, "lower_mark_eV": -13.3, "upper_mark_eV": -12.2}, "Ge 4s": {"electrons_per_atom": 1.3, "centre_eV": -8.99, "lower_mark_eV": -12.4, "upper_mark_eV": -4.5}, "Ge 4p": {"electrons_per_atom": 2.5, "centre_eV": null, "lower_mark_eV": null, "upper_mark_eV": -1.6}, "P 3p": {"electrons_per_atom": 4.4, "centre_eV": -1.69, "lower_mark_eV": -5.2, "upper_mark_eV": -0.5}}, "shares_within_0.3_eV_of_the_valence_band_top_percent": {"P 3p": 68, "Ba 5d": 14, "Ge 4p": 7, "Ge 4s": 5, "the rest": 6}, "shares_within_0.3_eV_of_the_conduction_band_bottom_percent": {"Ba 5d": 62, "P 3p": 15, "Ge 4p": 9, "Ge 4s": 8, "the rest": 7}, "shares_of_the_highest_filled_state_percent": {"P 3p": 65, "Ba 5d": 15, "Ge 4s": 9, "Ge 4p": 5, "the rest": 5}, "shares_of_the_lowest_empty_state_percent": {"Ba 5d": 67, "P 3p": 11, "Ge 4p": 9, "Ge 4s": 6, "the rest": 7}}, "structure": {"cell": {"a": 9.5, "b": 17.186, "c": 7.557, "beta": 122.03}, "sites": [["Ba", "4e", 0, 0.0578, 0.25], ["Ba", "4e", 0, 0.5648, 0.25], ["Ba", "4e", 0, 0.8093, 0.25], ["Ge", "8f", 0.154, 0.3203, 0.3452], ["P", "8f", 0.2449, 0.1978, 0.2912], ["P", "8f", 0.2448, 0.4294, 0.2547]], "relaxed_in": "r²SCAN+rVV10", "starting_structure": "a guess, made by putting other elements into another crystal's structure, and relaxing or resizing it with learned potentials"}, "ground_state": {"method": "r²SCAN+rVV10", "program": "our DFT code", "energy_above_hull_meV_per_atom": 5, "magnetic_order": "none"}, "notes_on_the_results": {"notes": ["Part of Ge 4p lies far down, among the s bands, which pull its lower mark down to −10.2 eV, and can pull its centre too, which comes out at −4.51 eV, so neither is given as a value.", "The highest energy at which Ba 5p holds most of the states is −12.63 eV, and the next band begins 0.25 eV above that.", "The remaining notes are on the crystal's structure and ground state.", "At its size, the gap in r²SCAN+rVV10 is typically 20 to 40% too narrow, by our tests, and can be under half the real one."]}, "run_times": {"this_property": ["Our DFT code, r²SCAN+rVV10 single point with density of states, 2 runs (18 atoms, 5×5×5 k-mesh, 9×9×9 k-mesh for the density of states): 75 s to 1.7 min each on 16 vCPUs (AMD EPYC).", "Of these, the runs added for the analysis of the shells (methods run: r²SCAN+rVV10) used 20 vCPU-minutes.", "Of these, the runs added for the analysis of the band edges (methods run: r²SCAN+rVV10) used 27 vCPU-minutes.", "A calculation may also rest on runs that weren't added for it."]}}